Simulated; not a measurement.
{"title": "Ordered monolayers of R–SH (R = undecyl) on bare Cu(100)", "method": "Plane-wave PAW DFT in VASP 6.6.1, at 0 K with no vibrations. rev-vdW-DF2 relaxed the structures, and r²SCAN+rVV10, optB88-vdW and BEEF-vdW are single points on those. The three vdW-DFs use VASP's recommended PAW datasets at 500 eV, and r²SCAN+rVV10 harder ones at 600 eV. The single points have real-space projectors, a dipole correction and on a metal a finer mesh of k-points than the relaxations. Smearing is Gaussian, of 0.15 eV on a metal and otherwise 0.03, and energies are extrapolated to none. At each density, rigid molecules with extended chains were packed from random starts, the learned potential PET-MAD-S with D3 relaxed and varied the best of those, and DFT relaxed the lowest few. The free molecule is the lowest of up to four conformers, with its chain extended.", "known_errors": "This kind of calculation missed our marks against measured monolayers, each of which was compared at its measured density, or else at the one with the lowest energy per molecule. For 33 layers the change of work function was off by 0.5 to 0.6 eV (69 to 87%, by the functional), mostly too negative, which is about as poor as guessing one value. Only 8 of those were measured from a clean face, and there rev-vdW-DF2 was off by 0.4 eV (56%). The tilts of 22 were off by 23° (109%), mostly too large. The thicknesses of 13 were off by 18%, and the densities of 18 by 19%, both mostly too small. The energies are unchecked. A second, harder search of 55 random layers found a packing over 0.1 eV lower for 3 of them, by up to 0.3 eV (16%). It moved their changes of work function, which depend strongly on the packing, by about 0.14 eV (12%) on average, and by up to 1.6 eV. Finer k-points moved 16 layers' energies by at most 0.02 eV (0.3% on average). The layer is a perfect crystal with at most three molecules in its cell, on a flat face. So small a cell can space the heads unevenly, which overstates a layer's crowding. A real layer has disordered chains, domains and pinholes, and may rebuild the face, as thiolates do on Cu, Ag and Au by binding adatoms. The search started from the stated form of the head, with acidic protons free to move, so another form may be lower. No barrier to forming the layer, or to its falling apart, was calculated. The energies leave out the entropy that a gas loses on binding, and any solvent, so they don't by themselves say which density forms. ", "face": {"name": "bare Cu(100)", "made": "The slab was cut from the bulk crystal, with 4 atomic layers. The lowest 2 are held at the bulk's places. It keeps the lattice constants of r²SCAN+rVV10, and was relaxed again in each layer's own cell."}, "molecule": {"formula": "C₁₁H₂₄S", "smiles": "SCCCCCCCCCCC", "R": "undecyl"}, "equation": "R–SH → RS* + ½ H₂", "notation": "* marks what is on the face, and a negative energy is downhill from the clean face and the gas. A tilt is from the face's normal, and the thickness runs from the clean face's highest atom to each molecule's highest, both other than H, and is averaged over the cell's molecules. The change of work function is that of the vacuum level over the face, against that under the slab.", "layers": [{"molecules_per_nm²": 5.26, "area_per_molecule_Å²": 19.0, "molecules_in_the_cell": 2, "k_points": "8×6", "energy_of_the_equation_per_molecule_eV": {"rev-vdW-DF2": -2.28, "r²SCAN+rVV10": -2.55, "optB88-vdW": -2.63, "BEEF-vdW": -1.74}, "energy_per_area_in_rev-vdW-DF2_eV_per_nm²": -12.0, "change_of_work_function_eV": {"rev-vdW-DF2": -1.58, "r²SCAN+rVV10": -1.61, "optB88-vdW": -1.57, "BEEF-vdW": -1.4}, "work_function_of_the_clean_slab_eV": {"rev-vdW-DF2": 4.81, "r²SCAN+rVV10": 4.66, "optB88-vdW": 4.83, "BEEF-vdW": 4.73}, "tilt_of_each_tail_degrees": [23, 23], "thickness_Å": 14.8, "gauche_bonds_within_the_cell's_tails": 0, "each_molecule's_bonds_to_the_face_Å": ["S–Cu 2.29, S–Cu 2.30, S–Cu 2.36, S–Cu 2.37", "S–Cu 2.30, S–Cu 2.30, S–Cu 2.76"], "packings_relaxed_with_the_potential": 78, "DFT's_other_packings_above_it_eV_per_molecule": [0.04, 0.14]}, {"molecules_per_nm²": 4.51, "area_per_molecule_Å²": 22.2, "molecules_in_the_cell": 2, "k_points": "5×7", "energy_of_the_equation_per_molecule_eV": {"rev-vdW-DF2": -2.27, "r²SCAN+rVV10": -2.55, "optB88-vdW": -2.57, "BEEF-vdW": -1.74}, "energy_per_area_in_rev-vdW-DF2_eV_per_nm²": -10.2, "change_of_work_function_eV": {"rev-vdW-DF2": -1.84, "r²SCAN+rVV10": -1.9, "optB88-vdW": -1.79, "BEEF-vdW": -1.67}, "work_function_of_the_clean_slab_eV": {"rev-vdW-DF2": 4.81, "r²SCAN+rVV10": 4.65, "optB88-vdW": 4.85, "BEEF-vdW": 4.73}, "tilt_of_each_tail_degrees": [37, 35], "thickness_Å": 13.5, "gauche_bonds_within_the_cell's_tails": 0, "each_molecule's_bonds_to_the_face_Å": ["S–Cu 2.26, S–Cu 2.33, S–Cu 2.35, S–Cu 2.46", "S–Cu 2.33, S–Cu 2.34, S–Cu 2.34, S–Cu 2.36"], "packings_relaxed_with_the_potential": 80, "DFT's_other_packings_above_it_eV_per_molecule": [0.01, 0.04]}, {"molecules_per_nm²": 3.94, "area_per_molecule_Å²": 25.4, "molecules_in_the_cell": 1, "k_points": "8×9", "energy_of_the_equation_per_molecule_eV": {"rev-vdW-DF2": -2.3, "r²SCAN+rVV10": -2.59, "optB88-vdW": -2.61, "BEEF-vdW": -1.71}, "energy_per_area_in_rev-vdW-DF2_eV_per_nm²": -9.1, "change_of_work_function_eV": {"rev-vdW-DF2": -1.51, "r²SCAN+rVV10": -1.56, "optB88-vdW": -1.47, "BEEF-vdW": -1.36}, "work_function_of_the_clean_slab_eV": {"rev-vdW-DF2": 4.82, "r²SCAN+rVV10": 4.66, "optB88-vdW": 4.84, "BEEF-vdW": 4.73}, "tilt_of_each_tail_degrees": [48], "thickness_Å": 11.7, "gauche_bonds_within_the_cell's_tails": 0, "each_molecule's_bonds_to_the_face_Å": ["S–Cu 2.31, S–Cu 2.31, S–Cu 2.45, S–Cu 2.48"], "packings_relaxed_with_the_potential": 63, "DFT's_other_packings_above_it_eV_per_molecule": [0.0, 0.06]}], "between_the_densities": {"molecules_per_nm²_with_the_lowest_energy_per_molecule": {"rev-vdW-DF2": 3.94, "r²SCAN+rVV10": 3.94, "optB88-vdW": 5.26, "BEEF-vdW": 4.51}, "one_density_is_within_0.05_eV_of_the_lowest_in_every_method": true, "energy_of_each_added_molecule_eV": {"from 3.94 to 4.51 per nm²": {"rev-vdW-DF2": -2.1, "r²SCAN+rVV10": -2.2, "optB88-vdW": -2.2, "BEEF-vdW": -2.0}, "from 4.51 to 5.26 per nm²": {"rev-vdW-DF2": -2.4, "r²SCAN+rVV10": -2.6, "optB88-vdW": -3.0, "BEEF-vdW": -1.7}}, "note": "An added molecule's energy is a small difference between two layers, which magnifies their errors several times."}, "structure_of_one_layer": {"molecules_per_nm²": 4.51, "cell_Å": [[-7.552, 2.518, 0.0], [-2.518, -5.035, 0.0], [0.0, 0.0, 42.0]], "atoms_Å": ["Cu -6.29 -1.26 1.00 held", "Cu -5.04 0.00 2.78 held", "Cu -3.77 1.25 4.68", "Cu -5.05 -2.51 6.52", "Cu -6.29 1.26 1.00 held", "Cu -7.55 -2.52 2.78 held", "Cu -6.29 -1.27 4.60", "Cu -5.01 0.03 6.50", "Cu -3.78 -1.26 1.00 held", "Cu -2.52 0.00 2.78 held", "Cu -3.80 -3.76 4.61", "Cu -2.50 -2.51 6.47", "Cu -3.78 1.26 1.00 held", "Cu -5.04 -2.52 2.78 held", "Cu -3.77 -1.26 4.67", "Cu -2.52 -0.04 6.50", "Cu -1.26 -1.26 1.00 held", "Cu 0.00 0.00 2.78 held", "Cu -8.80 -1.26 4.63", "Cu -7.60 0.05 6.45", "Cu -3.78 -3.78 1.00 held", "Cu -2.52 -2.52 2.78 held", "Cu -1.27 -1.27 4.64", "Cu 0.05 -0.04 6.42", "Cu -8.81 -1.26 1.00 held", "Cu -7.55 0.00 2.78 held", "Cu -6.28 1.27 4.65", "Cu -7.57 -2.53 6.48", "S -3.62 -3.90 7.97", "C -3.12 -4.33 9.70", "C -3.61 -5.71 10.13", "C -3.22 -5.99 11.59", "C -3.76 -7.30 12.15", "C -3.35 -7.53 13.60", "C -3.90 -8.82 14.21", "C -3.48 -9.03 15.66", "C -4.01 -10.32 16.28", "C -3.59 -10.53 17.73", "C -4.15 -11.81 18.35", "C -3.72 -12.02 19.80", "H -2.02 -4.27 9.71", "H -3.52 -3.54 10.35", "H -4.71 -5.76 10.02", "H -3.19 -6.48 9.46", "H -3.58 -5.15 12.23", "H -2.12 -5.97 11.68", "H -3.40 -8.15 11.53", "H -4.86 -7.31 12.07", "H -2.25 -7.53 13.68", "H -3.70 -6.67 14.21", "H -3.56 -9.68 13.60", "H -5.00 -8.82 14.14", "H -2.37 -9.02 15.73", "H -3.82 -8.17 16.27", "H -5.12 -10.33 16.21", "H -3.68 -11.19 15.67", "H -3.92 -9.66 18.34", "H -2.49 -10.54 17.79", "H -5.25 -11.80 18.28", "H -3.82 -12.68 17.73", "H -4.13 -12.96 20.21", "H -2.63 -12.06 19.89", "H -4.09 -11.20 20.44", "S -6.33 -1.20 7.98", "C -5.86 -1.39 9.77", "C -6.41 -2.68 10.38", "C -6.01 -2.84 11.85", "C -6.50 -4.15 12.47", "C -6.08 -4.32 13.93", "C -6.58 -5.62 14.55", "C -6.16 -5.81 16.01", "C -6.68 -7.10 16.63", "C -6.27 -7.29 18.10", "C -6.78 -8.59 18.71", "C -6.38 -8.77 20.17", "H -4.76 -1.37 9.79", "H -6.24 -0.50 10.30", "H -7.51 -2.69 10.28", "H -6.04 -3.54 9.78", "H -6.41 -1.98 12.43", "H -4.91 -2.78 11.94", "H -6.12 -5.00 11.87", "H -7.60 -4.20 12.40", "H -4.97 -4.28 14.00", "H -6.45 -3.46 14.52", "H -6.22 -6.48 13.95", "H -7.69 -5.66 14.49", "H -5.05 -5.79 16.08", "H -6.51 -4.94 16.61", "H -7.79 -7.12 16.56", "H -6.32 -7.96 16.04", "H -6.64 -6.43 18.69", "H -5.16 -7.26 18.17", "H -7.89 -8.62 18.62", "H -6.42 -9.44 18.10", "H -6.73 -9.73 20.57", "H -5.28 -8.75 20.28", "H -6.79 -7.97 20.80"]}, "run_times": ["rev-vdW-DF2 relaxation of a molecule in VASP, with the learned potential PET-MAD-S choosing the steps, 2 runs (36 atoms): 299 to 651 s each on 32 vCPUs (AMD EPYC).", "single points of a molecule in VASP, in rev-vdW-DF2, optB88-vdW, BEEF-vdW (36 atoms): 422 s on 32 vCPUs (AMD EPYC).", "single points of a molecule in VASP, in r²SCAN+rVV10 (36 atoms): 440 s on 32 vCPUs (AMD EPYC).", "rev-vdW-DF2 relaxation of a molecule in VASP, with the learned potential PET-MAD-S choosing the steps (2 atoms): 160 s on 8 vCPUs (AMD EPYC).", "single points of a molecule in VASP, in rev-vdW-DF2, optB88-vdW, BEEF-vdW (2 atoms): 206 s on 8 vCPUs (AMD EPYC).", "single points of a molecule in VASP, in r²SCAN+rVV10 (2 atoms): 183 s on 8 vCPUs (AMD EPYC).", "search over packings with the learned potential PET-MAD-S and D3, 2 runs (94 to 98 atoms): 500 to 620 s each on 32 vCPUs (AMD EPYC, Intel Xeon).", "rev-vdW-DF2 relaxation in VASP, with the learned potential PET-MAD-S choosing the steps, 10 runs (51 to 98 atoms): 1,113 to 6,397 s each on 32 vCPUs (AMD EPYC, Intel Xeon).", "rev-vdW-DF2 relaxation in VASP, with the learned potential PET-MAD-S choosing the steps, 8 runs (16 to 28 atoms): 561 to 1,357 s each on 16 vCPUs (AMD EPYC, Intel Xeon).", "single points in VASP, in rev-vdW-DF2, optB88-vdW, BEEF-vdW, 5 runs (51 to 98 atoms): 1,254 to 3,402 s each on 32 vCPUs (AMD EPYC).", "single points in VASP, in rev-vdW-DF2, optB88-vdW, BEEF-vdW, 5 runs (16 to 28 atoms): 1,413 to 3,176 s each on 16 vCPUs (AMD EPYC, Intel Xeon).", "single points in VASP, in r²SCAN+rVV10, 6 runs (16 to 98 atoms): 1,083 to 4,665 s each on 32 vCPUs (AMD EPYC, Intel Xeon).", "single points in VASP, in rev-vdW-DF2, with spin, 3 runs (51 to 98 atoms): 748 to 1,157 s each on 32 vCPUs (AMD EPYC, Intel Xeon).", "search over packings with the learned potential PET-MAD-S and D3 (51 atoms): 287 s on 16 vCPUs (AMD EPYC)."]}